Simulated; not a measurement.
{"material": "amorphous Ge₃₆Sb₁₂Se₂₇Te₂₅", "family": "chalcogenide glasses", "design": {"Ge": 36, "As": 0, "Sb": 12, "Si": 0, "Ga": 0, "chalcogens": {"Se": 52, "Te": 48}}, "nominal_atomic_percent": {"Ge": 36, "Sb": 12, "Se": 27.04, "Te": 24.96}, "method": "One small cell of this glass, which a learned potential quenched from the melt. r²SCAN-D3 in the DFT code relaxed the atoms without spin, in a cell whose volume the potential had set, and HSE06 was run on the result. A gap lies between a cell's highest filled and lowest empty levels at Γ. The gap without tail states leaves about four orbitals per hundred atoms out of each band. The formation energy is from the elements' crystals, with no correction. The quench is many orders of magnitude faster than any real melt's, and the glass has no hydrogen or pores, so a deposited film may be denser or lighter. This composition may crystallise or unmix when it is really melted. In tests r²SCAN-D3 lowered the potential's resting cells by 20 to 75 meV/atom, so the potential's structures are approximate.", "check_against_measurements": "None of these values has been checked against measurements.", "atoms_in_the_cell": {"Ge": 30, "Sb": 10, "Se": 22, "Te": 21}, "shows_crystalline_order": false, "formation_energy_ev_per_atom": -0.044, "r2scan_gap_ev": 0.571, "r2scan_gap_without_tail_states_ev": 1.132, "hse06_gap_ev": 0.772, "hse06_gap_without_tail_states_ev": 1.43, "relaxation": {"converged": true, "steps": 30, "energy_change_ev": -3.578, "largest_force_left_ev_per_angstrom": 0.061}, "structure_from_the_learned_potential": {"cubic_cell_side_angstrom": 13.589, "positions_angstrom": {"Ge": [[10.751, 4.243, 2.664], [10.02, 1.586, 0.962], [9.238, 1.087, 4.227], [7.205, 4.04, 10.929], [3.753, 5.871, 4.978], [3.421, 0.329, 0.209], [6.342, 11.64, 12.758], [5.865, 13.504, 11.078], [2.092, 13.109, 3.172], [13.127, 8.463, 11.461], [8.246, 7.249, 2.854], [7.242, 5.465, 6.627], [0.966, 3.641, 2.235], [7.184, 9.254, 12.267], [12.964, 5.715, 5.592], [8.659, 1.955, 8.29], [2.12, 6.933, 7.838], [11.039, 7.457, 4.972], [2.557, 6.243, 13.443], [5.559, 12.519, 6.991], [5.764, 5.345, 0.824], [9.803, 10.692, 4.143], [10.828, 10.97, 13.248], [12.598, 2.622, 9.761], [11.516, 12.679, 9.719], [5.692, 2.051, 5.35], [9.193, 11.077, 1.636], [3.887, 11.013, 5.276], [5.733, 12.099, 3.193], [3.749, 8.972, 7.759]], "Sb": [[2.706, 3.129, 10.595], [9.157, 0.672, 12.167], [12.808, 10.751, 6.278], [10.591, 5.705, 8.979], [10.57, 1.974, 6.401], [8.884, 9.397, 7.929], [1.721, 2.343, 6.083], [9.868, 2.984, 10.487], [6.383, 5.291, 3.507], [2.922, 10.719, 11.067]], "Se": [[0.393, 2.943, 11.699], [2.485, 10.965, 7.295], [7.399, 12.738, 1.184], [6.692, 3.203, 7.622], [2.883, 3.601, 4.06], [5.016, 8.884, 5.711], [10.82, 0.068, 2.68], [12.048, 9.678, 3.926], [0.65, 0.257, 4.907], [11.627, 3.325, 0.597], [3.894, 5.32, 7.374], [7.101, 13.399, 5.037], [2.259, 10.754, 3.462], [4.065, 0.972, 6.869], [13.236, 0.618, 8.674], [7.702, 9.136, 1.355], [12.774, 3.706, 4.134], [6.585, 1.902, 12.321], [1.13, 0.031, 1.063], [4.287, 0.533, 2.896], [10.573, 6.669, 2.309], [8.632, 8.581, 4.976]], "Te": [[10.334, 12.1, 6.513], [5.305, 9.928, 9.76], [12.886, 9.487, 0.264], [7.554, 13.203, 8.972], [11.986, 13.253, 12.452], [0.675, 6.281, 1.61], [3.69, 3.819, 13.285], [9.45, 10.115, 11.114], [1.927, 7.325, 11.106], [13.433, 4.738, 8.151], [11.276, 6.578, 11.588], [11.554, 8.418, 7.634], [4.579, 7.676, 0.659], [9.805, 4.757, 5.902], [13.325, 10.559, 9.76], [7.784, 6.885, 9.001], [8.239, 2.948, 2.561], [3.946, 11.124, 0.176], [3.22, 0.152, 10.658], [1.427, 7.395, 5.159], [7.972, 5.537, 13.022]]}}, "structure_relaxed_by_dft": {"cubic_cell_side_angstrom": 13.589, "positions_angstrom": {"Ge": [[10.749, 4.356, 2.646], [10.062, 1.712, 0.9], [9.074, 1.22, 4.118], [6.762, 3.842, 10.974], [4.267, 6.033, 5.454], [3.416, 0.527, 0.234], [6.323, 11.479, 12.489], [5.984, 13.515, 10.998], [2.188, 12.973, 3.237], [12.904, 8.391, 11.284], [8.001, 7.418, 2.828], [7.154, 5.587, 6.508], [1.364, 3.804, 2.613], [6.943, 9.032, 11.815], [12.804, 5.38, 5.673], [8.41, 2.176, 8.211], [1.612, 6.432, 8.342], [11.149, 7.719, 4.307], [2.094, 6.439, 13.58], [4.727, 12.14, 7.055], [5.461, 5.806, 0.754], [9.836, 11.046, 4.025], [10.798, 10.642, 13.143], [12.796, 2.478, 10.243], [11.598, 12.684, 9.781], [5.642, 1.941, 5.104], [9.186, 10.744, 1.503], [4.491, 11.043, 4.766], [6.049, 12.118, 3.05], [3.794, 8.758, 7.719]], "Sb": [[3.6, 3.435, 10.659], [9.248, 0.457, 12.283], [12.747, 10.525, 6.45], [10.342, 5.618, 9.102], [10.327, 2.133, 6.327], [8.934, 9.425, 8.047], [1.765, 2.254, 6.08], [9.466, 3.17, 10.445], [6.119, 5.561, 3.355], [2.969, 10.899, 10.546]], "Se": [[1.125, 3.264, 11.513], [2.601, 10.969, 7.692], [7.79, 12.62, 0.674], [6.476, 3.406, 7.439], [3.306, 3.663, 4.365], [5.209, 8.928, 5.677], [10.758, 0.187, 2.74], [12.149, 10.092, 3.758], [0.968, 13.51, 5.183], [11.64, 3.391, 0.455], [3.61, 5.063, 8.625], [7.345, 13.311, 4.948], [2.467, 10.634, 3.494], [4.149, 0.981, 6.814], [13.545, 0.485, 9.059], [7.379, 9.139, 1.285], [13.296, 3.283, 4.448], [6.55, 1.744, 12.46], [1.149, 0.212, 1.32], [4.384, 0.414, 2.864], [10.112, 6.717, 1.885], [8.782, 8.641, 4.769]], "Te": [[10.448, 12.063, 6.92], [5.563, 10.053, 9.583], [12.906, 9.231, 0.173], [7.537, 13.382, 8.854], [11.957, 12.941, 12.729], [1.071, 6.5, 2.53], [3.584, 4.085, 0.05], [9.295, 10.292, 10.82], [1.723, 7.373, 10.899], [13.2, 4.548, 8.3], [11.075, 6.599, 11.637], [11.404, 8.128, 7.388], [4.252, 8.017, 0.179], [9.737, 4.875, 5.793], [13.273, 10.511, 9.727], [7.632, 6.876, 8.916], [8.201, 3.003, 2.328], [3.92, 11.383, 0.004], [3.412, 0.201, 10.474], [1.572, 6.931, 5.459], [7.631, 5.384, 12.972]]}}, "run_times": ["a learned potential's quench at 0.5 K/ps in LAMMPS, 4 melts to a run, 4 runs (400 atoms): 4,493 to 4,625 s each on 4 vCPUs (Intel Xeon).", "a learned potential's quench of 6 small cells in LAMMPS (81 atoms): 282 s on 4 vCPUs (AMD EPYC).", "r²SCAN-D3 relaxation, 6 runs (81 to 83 atoms): 188 to 502 s each on 16 vCPUs (AMD EPYC, Intel Xeon).", "r²SCAN-D3 single point, 6 runs (81 to 83 atoms): 11 to 32 s each on 16 vCPUs (AMD EPYC, Intel Xeon).", "HSE06 single point, 6 runs (81 to 83 atoms): 36 to 106 s each on 16 vCPUs (AMD EPYC, Intel Xeon)."]}